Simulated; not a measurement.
{"title": "Diffusion of W through ε-TaN, as an interstitial", "series": ["Guests in ε-TaN, between the sites", "W in conducting nitrides, between the sites"], "method": "Plane-wave PAW DFT in our DFT code, in a neutral periodic cell of the ideal crystal, of fixed size, at 0 K, with no zero-point energy or spin–orbit coupling. The learned potential PET-OMat-S 1.0 proposed starting structures, and gives none of the values. r²SCAN relaxed them with quicker settings: a 2×2×2 k-mesh, a smearing of 0.2 eV, coarser grids, larger cores for a host's late metals, and plane waves that fade out around 390 eV. r²SCAN's energies are single points at those structures, on a 5×4×4 mesh (interpolated from a coarser one) with that cutoff at 510 eV and a search for lower electronic and magnetic states, and are extrapolated from a smearing of 0.1 eV to none. PBEsol, RPBE and optB86b-vdW gave single points on the coarse mesh, with spin only where r²SCAN has moments and with those structures stretched to each one's own lattice, and take r²SCAN's correction for the mesh. HSE06 did likewise at r²SCAN's lattice, for r²SCAN's lowest form and highest saddle alone, though a hybrid on so coarse a mesh is unreliable in a conductor. Tantalum has 13 valence electrons.", "search": "The potential found 24 forms and tried 85 paths between them. r²SCAN then made 27 relaxations, screened the saddles that could matter by single points, and made 13 climbing-image elastic bands, from bent starts. No saddle's vibrations were calculated. The search lets the guest push out a host atom that stays near, but adds no other defect to the ideal crystal. This is diffusion through the perfect lattice, while in a real film grain boundaries are often much faster.", "definitions": "The migration barrier is the highest saddle of the lowest path found on which the guest can travel without end, over the defect's lowest form. The highest saddle over the guest's own element is the solution energy plus the barrier. The guest comes from body-centred cubic W. A relaxation volume is by how much the defect would swell the crystal at a fixed shape (which the bulk modulus also assumes), and directions are on the conventional cell's three axes.", "known_errors": "Interstitials' barriers in compounds haven't been checked against measurements. In tests, a final mesh 1.6 times as dense moved 9 barriers by 0.01 eV on average (0.4% of their size, and 0.03 eV at most), and 21 vacancies' formation energies by 0.03 eV on average (1.4% of their size, and 0.13 eV at most). Cells of twice the size moved 14 barriers by 0.09 eV on average (3.0% of their size, and 0.39 eV at most), and 12 vacancies' formation energies by 0.07 eV on average (2.3% of their size, and 0.29 eV at most). VASP in our DFT code's place moved 7 barriers by 0.01 eV on average (0.3% of their size, and 0.02 eV at most), and 4 vacancies' formation energies by 0.01 eV on average (0.3% of their size, and 0.02 eV at most). The search can miss a lower path or form. Of 53 routes that a test searched again, twice as hard and with other potentials, 4 ended with a saddle or a resting form over 0.1 eV lower, and 2 with one that much higher, by up to 23% of the barrier. ", "host": {"name": "ε-TaN", "structure": "the hexagonal ε phase", "space_group": "P-62m (189)", "r²SCAN lattice constants, Å": [5.201, 5.201, 2.909], "r²SCAN bulk modulus, GPa": 324, "supercell": "270 sites, at least 14.55 Å from their images", "formation energy, eV per atom": {"r²SCAN": -1.35, "PBEsol": -1.34, "RPBE": -0.98, "optB86b-vdW": -1.34}, "r²SCAN mean Bader charges, e": {"Ta": 1.72, "N": -1.72}, "r²SCAN chemical potentials, in eV from the pure elements'": {"Ta-rich": {"Ta": 0.0, "N": -2.7}, "N-rich": {"Ta": -2.7, "N": 0.0}}}, "values": {"migration barrier, eV": {"r²SCAN": 2.19, "PBEsol": 2.13, "RPBE": 2.12, "optB86b-vdW": 2.11, "HSE06": 2.39}, "solution energy, eV": {"r²SCAN": 10.5, "PBEsol": 10.2, "RPBE": 9.81, "optB86b-vdW": 9.97}, "highest saddle over the guest's own element, eV": {"r²SCAN": 12.69, "PBEsol": 12.33, "RPBE": 11.93, "optB86b-vdW": 12.08}, "directions": "That barrier is for travel within the (0 0 1) plane or any equivalent.", "migration barrier in all three dimensions, eV": {"r²SCAN": 2.55, "PBEsol": 2.29, "RPBE": 2.36, "optB86b-vdW": 2.39}, "agreement": "r²SCAN, PBEsol, RPBE and optB86b-vdW put the migration barrier from 2.11 to 2.19 eV, a spread of 4% of r²SCAN's value."}, "rates": {"about": "Each is log₁₀ of a rate in s⁻¹, as ν exp(−E/kT) with that functional's energy. ν is 3.8 THz, the frequency in a sine-shaped well of the limiting hop's r²SCAN height, length and mass. That leaves out the entropy and the number of equivalent hops, which can add two or more decades, and an error of 0.1 eV is 0.75 decades at 400 °C.", "one interstitial's passages over the highest saddle": {"100 °C": {"r²SCAN": -17.1, "PBEsol": -16.2, "RPBE": -16.0, "optB86b-vdW": -15.9}, "400 °C": {"r²SCAN": -3.8, "PBEsol": -3.4, "RPBE": -3.3, "optB86b-vdW": -3.2}, "800 °C": {"r²SCAN": 2.3, "PBEsol": 2.6, "RPBE": 2.6, "optB86b-vdW": 2.7}}}, "the lowest form, in r²SCAN": {"form": "The guest lies off the sites, 0.84 Å from the nearest. Empty or shared sites: N (0.8 Å from the guest), Ta (1.6 Å from the guest). An atom of N (2.2 Å from the guest) lies off the sites, 2.03 Å from an atom of Ta. An atom of Ta (2.3 Å from the guest) lies off the sites, 2.0 Å from an atom of N.", "guest's nearest atoms' distances, Å": {"N": [2.15, 2.26], "Ta": [2.35, 2.37, 2.45, 2.76, 2.77]}, "guest's Bader charge, e": -0.18, "guest's Bader volume, Å³": 16.6, "guest's moment, μB": 0.0, "relaxation volume, Å³": 22.4, "atoms around the guest (x y z from it, Å)": "N -0.34 -1.11 1.81; N -0.17 0.54 -2.18; Ta 1.22 -1.86 0.76; Ta -2.19 0.27 -0.87; Ta 1.00 2.06 -0.87; Ta -1.83 0.30 2.04; Ta 0.87 -1.27 -2.30; N -2.51 -1.28 0.61; Ta 0.88 1.83 2.06; N 2.49 1.57 0.65; N -0.24 -3.29 0.57; Ta -1.78 -2.72 -0.84; N -2.92 1.53 0.64; N 0.32 3.36 0.63; N 3.13 -1.28 0.63"}, "the highest saddle, in r²SCAN": {"on a hop in which": "the guest moves 1.06 Å and an atom of Ta moves 1.06 Å", "guest's nearest atoms' distances, Å": {"N": [2.12, 2.12, 2.29, 2.29, 2.54, 2.54], "Ta": [2.36, 2.45, 2.45, 2.47]}, "guest's Bader charge, e": 0.9, "guest's Bader volume, Å³": 12.1, "guest's moment, μB": 0.0, "relaxation volume, Å³": 22.2, "atoms around the guest (x y z from it, Å)": "N 1.00 1.15 -1.48; N 1.00 1.15 1.48; N 0.48 -1.68 -1.48; N 0.48 -1.67 1.48; Ta 2.36 -0.01 0.00; Ta -1.14 1.30 -1.74; Ta -1.14 1.30 1.74; Ta -1.13 -2.20 0.00; N -1.99 -0.63 -1.44; N -1.99 -0.63 1.44; Ta 1.61 2.71 0.00; Ta 1.58 -0.39 -2.90; Ta 1.58 -0.39 2.91"}, "path": {"about": "Energies here are r²SCAN's with the quicker settings, over form A, which is the lowest with the final ones. These hops can be repeated without end, and each round advances the guest by 2.6 Å along [0 1 0] on average.", "forms": {"A": {"energy, eV": 0.0, "form": "The guest lies off the sites, 0.84 Å from the nearest. Empty or shared sites: N (0.8 Å from the guest), Ta (1.6 Å from the guest). An atom of N (2.2 Å from the guest) lies off the sites, 2.03 Å from an atom of Ta. An atom of Ta (2.3 Å from the guest) lies off the sites, 2.0 Å from an atom of N."}, "B": {"energy, eV": 1.0, "form": "The guest lies off the sites, 1.78 Å from the nearest."}, "C": {"energy, eV": 1.74, "form": "The guest lies off the sites, 1.15 Å from the nearest. Empty or shared site: Ta (1.1 Å from the guest). An atom of Ta (2.3 Å from the guest) lies off the sites, 1.98 Å from an atom of N."}, "D": {"energy, eV": 1.67, "form": "The guest lies off the sites, 1.48 Å from the nearest. Empty or shared sites: Ta (1.5 Å from the guest), Ta (1.5 Å from the guest). An atom of Ta (2.3 Å from the guest) lies off the sites, 2.09 Å from an atom of N. An atom of Ta (2.3 Å from the guest) lies off the sites, 2.09 Å from an atom of N."}, "E": {"energy, eV": 1.47, "form": "The guest lies off the sites, 1.25 Å from the nearest. Empty or shared site: Ta (1.2 Å from the guest). An atom of Ta (2.3 Å from the guest) lies off the sites, 2.09 Å from an atom of N."}}, "hops": [{"from": "B", "to": "C", "in which": "the guest moves 1.06 Å and an atom of Ta moves 1.06 Å", "top, eV": 2.19}, {"from": "C", "to": "D", "in which": "the guest moves 1.1 Å", "top, eV": 1.94}, {"from": "D", "to": "E", "in which": "the guest moves 1.04 Å", "top, eV": 1.97}, {"from": "E", "to": "B", "in which": "the guest moves 1.08 Å and an atom of Ta moves 0.88 Å", "top, eV": 2.19}]}, "run_times": ["r²SCAN relaxation of the perfect supercell, in our DFT code (270 atoms): 568 s on 16 vCPUs (AMD EPYC).", "r²SCAN single points at the full cutoff, on the fine mesh with a search for lower electronic states, and on the coarse mesh, in our DFT code (270 atoms): 63 s on one H200.", "single points in PBEsol, RPBE, optB86b-vdW, in our DFT code (270 atoms): 1,193 s on 8 vCPUs (AMD EPYC).", "relaxations of a reference crystal or molecule in each functional, in our DFT code, 8 runs (1 to 6 atoms): 5 to 84 s each on 8 vCPUs (AMD EPYC, Intel Xeon).", "a search for forms and paths with the learned potential PET-OMat-S 1.0, which only proposes structures (271 atoms): 5,145 s on 8 vCPUs (AMD EPYC).", "a stretch of the search for the lowest path, which is many r²SCAN relaxations and elastic bands, in our DFT code, 17 runs (271 atoms): 132 to 10,697 s each on 16 vCPUs (AMD EPYC, Intel Xeon).", "r²SCAN single points at the full cutoff, on the fine mesh with a search for lower electronic states, and on the coarse mesh, in our DFT code, 7 runs (271 atoms): 84 to 190 s each on one H100.", "single points in PBEsol, RPBE, optB86b-vdW, in our DFT code (271 atoms): 190 s on one H100.", "single points in HSE06, in our DFT code (271 atoms): 228 s on one H100."]}